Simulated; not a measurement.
{"material": "Ia-3 Sc₂O₃(110) on P2₁3 RuSi(110)", "family": "junctions of semiconductors and insulators", "design": {"substrate": "RuSi", "film": "Sc2O3", "fit": 1}, "method": "One abrupt interface between two stoichiometric slabs in vacuum, at 0 K, with the film strained to the substrate. Indices are on the axes of each space group's standard setting. Each crystal was relaxed beforehand in r²SCAN+rVV10 in VASP. The learned potential PET-MAD ranked its faces and endings, and with D3 chose the arrangement, and but for magnetic metals and some other magnets set the film's thinning and inner displacements and each slab's far face, which DFT holds as they are. r²SCAN+rVV10 in our DFT code (PAW, 480 eV, dipole correction) relaxed up to 6 Å on each side of the interface, and the same atoms of each slab alone, for up to three pairs of endings. The values are those of the pair with the highest work of separation less the cost of its two cuts, which is the potential's less what the bare slabs gain in DFT. Band edges are those of the unstrained bulk crystals in HSE06, plus any spin–orbit shift from r²SCAN in VASP, lined up by the atoms' potentials in each slab's middle, and followed to the interface along any field there.", "check_against_measurements": {"summary": "The valence offsets were compared with published measurements on 103 pairs, whatever face was measured, and the conduction offsets on 40, many of them derived from measured gaps. They were 0.91 and 0.93 eV off (root mean square). Half of the valence offsets were within 0.38 eV, but 19 missed by over 1 eV, and the worst by 3.9 eV. Sorted afterwards, those with a face that is said to be made neutral by a partly filled plane, or with a warning of a field, did no better than predicting no change, and those with a gap of over 6 eV were about 1.2 eV off. The work and the dipole are unchecked. About a fifth of the library was added after this comparison: most of its magnets, ordered alloys and semimetals, every crystal of over 24 atoms, and those with Pr, Nd or a noble gas.", "properties": {"valence offset": {"bar": "missed, with a mean error in a change of 0.92 eV, against a bar of 0.35 and 1.76 for predicting no change", "least_change_taken_as_resolved": "0.95 eV"}, "conduction offset": {"bar": "missed, with a mean error in a change of 0.70 eV, against a bar of 0.35 and 1.42 for predicting no change", "least_change_taken_as_resolved": "0.95 eV"}}}, "warnings": ["Only those faces of Sc₂O₃ that have small cells were tried, so it may have one of lower energy.", "Nothing tests how far the two crystals would react in time, or whether this interface could be grown. Other faces, endings or oxygen contents can give very different values."], "caution": "Some of these results are doubtful; see the notes after them.", "substrate": {"formula": "RuSi", "space_group": "P2_13", "lattice_lengths_A": [4.701, 4.701, 4.701], "face": "(110)", "cells_in_the_ending": 1, "outer_planes_before_relaxing": "Si, RuSi at 0.6 Å, Ru₂ at 1.4 Å, RuSi at 2.2 Å", "on_the_relaxed_bare_face": "each element's outermost atom lies at a depth of 0.0 Å for Si and 0.5 Å for Ru", "hse06_gap_eV": 0.7, "r2scan_rvv10_gap_without_spin_orbit_coupling_eV": 0.3, "spin_orbit_coupling_included": true, "bare_ionisation_energy_eV": 5.48, "bare_electron_affinity_eV": 4.79}, "film": {"formula": "Sc2O3", "space_group": "Ia-3", "lattice_lengths_A": [9.841, 9.841, 9.841], "face": "(110)", "cells_in_the_ending": 1, "outer_planes_before_relaxing": "Sc₃O₃, ScO₃ at 0.4 Å, ScO₃ at 1.8 Å, Sc₃O₂ at 2.1 Å", "on_the_relaxed_bare_face": "each element's outermost atom lies at a depth of 0.0 Å for O and 0.1 Å for Sc", "note": "The lattice lengths are the unstrained crystal's, and the bare levels the strained film's.", "hse06_gap_eV": 5.69, "r2scan_rvv10_gap_without_spin_orbit_coupling_eV": 4.42, "spin_orbit_coupling_included": false, "bare_ionisation_energy_eV": 6.45, "bare_electron_affinity_eV": 0.77}, "fit": "1 cell of Sc₂O₃(110) on 2 of RuSi(110), with [1-1-1] along [1-11], in 62.5 Å² and 232 atoms; the film is strained by −4.5% and −4.5% in the plane and +4.2% along its normal", "values": {"valence_offset_eV": -4.0, "conduction_offset_eV": 0.99, "work_of_separation_J_per_m2": 1.97, "shortest_distance_across_A": 1.7, "interface_dipole_eV": -3.03, "alignment": "straddling (type I), with the lower conduction edge in RuSi and the higher valence edge in RuSi"}, "standard_errors": {"valence_offset_eV": 0.08, "conduction_offset_eV": 0.08, "interface_dipole_eV": 0.21, "shortest_distance_across_A": 0.01}, "definitions": {"valence_offset_eV": "The film's valence edge less the substrate's.", "conduction_offset_eV": "The film's conduction edge less the substrate's.", "work_of_separation_J_per_m2": "The energy to part the interface into two relaxed slabs, with the film still strained.", "shortest_distance_across_A": "The shortest distance between an atom of the substrate and one of the film.", "interface_dipole_eV": "How far joining raises the film's levels against the substrate's, from where a common vacuum level puts them.", "standard_errors": "Rough allowances for tied endings, a field in a slab, charge in r²SCAN's bands or a semimetal's gap on the k-mesh. They aren't statistical, and leave out the method's own error."}, "search": ["the learned potential PET-MAD, with D3's dispersion, relaxed 64 placings of 2 pairs of endings, and has a work of separation of 2.18 J/m² for this one", "RuSi ends, before relaxing and in one cell of its face, in Si, RuSi at 0.6 Å, Ru₂ at 1.4 Å, RuSi at 2.2 Å", "Sc₂O₃ ends, before relaxing and in one cell of its face, in Sc₃O₃, ScO₃ at 0.4 Å, ScO₃ at 1.8 Å, Sc₃O₂ at 2.1 Å"], "other_endings": ["in the same DFT with Sc₂O₃ ending in ScO₃, Sc₃O₂ at 0.4 Å, O at 0.6 Å, Sc₃O₃ at 2.0 Å, which ranks 0.01 J/m² behind: valence offset −3.85 eV, conduction offset +1.14 eV, dipole −2.62 eV and work of separation 1.96 J/m², with a bare ionisation energy of 6.70 eV for Sc₂O₃ and O–Si nearest across (its joined cell's furthest atom, of Ru, moved 0.50 Å; less sure, for next to no gap in the joined cell and states deep in a bare slab's gap)", "another pair of endings ties with the first, in this ranking or in the potential's alone, so its values could have come first"], "bonding": "shortest distance across 1.70 Å (O–Si, the film's atom first); contacts within 1.17 times their covalent radii and 0.7 Å of both atoms' shortest: O–Si 6.4 per nm² at 1.70–1.82 Å, Sc–Ru 11.2 per nm² at 2.51–3.24 Å, Sc–Si 1.6 per nm² at 3.01 Å", "structure": {"cell_A": [[4.701, 6.648, 0.0], [-4.701, 6.648, 0.0], [0.0, 0.0, 57.6]], "symbols": "Si Ru Si Ru Ru Ru Si Si Si Ru Si Ru Ru Ru Si Si Si Ru Si Ru Ru Ru Si Si Si Ru Si Ru Ru Ru Si Si Si Ru Si Ru Ru Ru Si Si Si Ru Si Ru Ru Ru Si Si Si Ru Si Ru Ru Ru Si Si Si Ru Si Ru Ru Ru Si Si Si Ru Si Ru Ru Ru Si Si Si Ru Si Ru Ru Ru Si Si Si Ru Si Ru Ru Ru Si Si Si Ru Si Ru Ru Ru Si Si Si Ru Si Ru Ru Ru Si Si Si Ru Si Ru Ru Ru Si Si O Sc O O Sc Sc O Sc O O Sc O O O Sc Sc O O O Sc O Sc O O Sc Sc O Sc O O Sc O O O Sc Sc O O O Sc O Sc O O Sc Sc O Sc O O Sc O O O Sc Sc O O O Sc O Sc O O Sc Sc O Sc O O Sc O O O Sc Sc O O O Sc O Sc O O Sc Sc O Sc O O Sc O O O Sc Sc O O O Sc O Sc O O Sc Sc O Sc O O Sc O O O Sc Sc O O O Sc", "substrate_atoms": 112, "positions_from_the_learned_potential_A": [[-1.86, 9.88, 6.71], [0.52, 2.63, 7.24], [-2.81, 7.29, 7.38], [4.22, 6.75, 7.98], [1.9, 5.0, 8.11], [-1.78, 9.07, 8.92], [-0.39, 11.1, 8.65], [0.44, 1.73, 9.45], [2.79, 6.61, 9.9], [0.54, 5.86, 10.49], [1.96, 3.95, 10.49], [-0.56, 9.98, 11.31], [-2.9, 8.31, 11.38], [2.92, 5.78, 12.15], [-0.41, 7.73, 12.15], [0.41, 4.99, 12.74], [-1.94, 9.97, 13.23], [0.56, 2.53, 13.82], [-2.76, 7.23, 13.82], [-0.56, 6.65, 14.61], [1.79, 4.99, 14.68], [-1.79, 9.11, 15.48], [-0.41, 11.05, 15.48], [0.41, 1.66, 16.06], [-1.94, 6.65, 16.56], [0.56, 5.85, 17.14], [1.94, 3.91, 17.14], [-0.56, 9.97, 17.94], [-2.92, 8.31, 18.0], [2.92, 5.78, 18.8], [-0.41, 7.73, 18.8], [0.41, 4.99, 19.39], [-1.94, 9.97, 19.88], [0.56, 2.53, 20.46], [-2.76, 7.23, 20.46], [-0.56, 6.65, 21.26], [1.79, 4.99, 21.33], [-1.79, 9.11, 22.13], [-0.41, 11.05, 22.13], [0.41, 1.66, 22.71], [-1.94, 6.65, 23.2], [0.56, 5.85, 23.79], [1.94, 3.91, 23.79], [-0.56, 9.97, 24.56], [-2.91, 8.29, 24.67], [2.88, 5.75, 25.48], [-0.43, 7.68, 25.4], [0.46, 4.98, 26.09], [-1.96, 10.03, 26.48], [0.64, 2.49, 27.21], [-2.79, 7.14, 27.18], [-0.52, 6.58, 27.78], [1.84, 4.9, 28.15], [-1.71, 8.98, 28.62], [-0.41, 10.99, 28.55], [0.2, 1.6, 29.44], [-1.86, 3.23, 6.71], [0.52, 9.28, 7.24], [1.89, 7.29, 7.38], [-0.48, 6.75, 7.98], [-2.8, 5.0, 8.11], [2.92, 9.07, 8.92], [-0.39, 4.45, 8.65], [0.44, 8.38, 9.45], [-1.91, 6.61, 9.9], [0.54, 12.5, 10.49], [-2.75, 3.95, 10.49], [-0.56, 3.34, 11.31], [1.8, 8.31, 11.38], [-1.79, 5.78, 12.15], [-0.41, 1.08, 12.15], [0.41, 11.63, 12.74], [-1.94, 3.32, 13.23], [0.56, 9.17, 13.82], [1.94, 7.23, 13.82], [4.14, 6.65, 14.61], [-2.92, 4.99, 14.68], [2.92, 9.11, 15.48], [-0.41, 4.4, 15.48], [0.41, 8.31, 16.06], [2.76, 6.65, 16.56], [-4.14, 5.85, 17.14], [1.94, 10.56, 17.14], [-0.56, 3.32, 17.94], [1.79, 8.31, 18.0], [-1.79, 5.78, 18.8], [-0.41, 1.08, 18.8], [0.41, 11.63, 19.39], [-1.94, 3.32, 19.88], [0.56, 9.17, 20.46], [1.94, 7.23, 20.46], [4.14, 6.65, 21.26], [-2.92, 4.99, 21.33], [2.92, 9.11, 22.13], [-0.41, 4.4, 22.13], [0.41, 8.31, 22.71], [2.76, 6.65, 23.2], [-4.14, 5.85, 23.79], [-2.76, 3.91, 23.79], [-0.48, 3.31, 24.57], [1.79, 8.31, 24.65], [-1.81, 5.74, 25.38], [-0.41, 1.07, 25.54], [0.39, 11.68, 26.03], [-2.07, 3.42, 26.24], [0.5, 9.16, 27.04], [1.9, 7.11, 27.22], [4.19, 6.65, 27.94], [-2.87, 4.88, 27.91], [2.9, 9.09, 28.27], [-0.48, 4.43, 28.76], [0.39, 8.16, 29.16], [-0.67, 3.35, 50.89], [0.46, 7.98, 50.68], [-0.89, 6.51, 50.8], [4.57, 6.74, 50.77], [0.41, 11.58, 50.43], [0.51, 4.9, 50.49], [1.27, 9.81, 50.75], [0.52, 1.87, 50.28], [1.93, 3.41, 50.33], [1.75, 6.59, 50.3], [-1.89, 3.45, 49.26], [-0.84, 11.39, 48.91], [-0.31, 8.37, 48.89], [-2.99, 5.19, 48.94], [-1.5, 6.59, 48.82], [3.12, 6.63, 48.84], [-2.98, 7.94, 48.62], [-0.35, 4.83, 48.66], [-0.82, 1.84, 48.68], [-1.91, 9.71, 48.52], [1.72, 6.64, 47.34], [0.55, 11.37, 47.23], [1.93, 9.78, 47.25], [1.4, 3.43, 47.05], [0.5, 8.27, 46.97], [0.48, 1.61, 46.98], [4.28, 6.45, 46.93], [0.43, 5.15, 46.72], [-0.94, 6.73, 46.76], [-0.72, 9.89, 46.65], [2.85, 6.81, 45.47], [-2.9, 8.04, 45.35], [-3.39, 5.04, 45.33], [-0.73, 1.92, 45.32], [-2.24, 3.28, 45.19], [-2.15, 9.92, 45.2], [-0.74, 4.63, 45.07], [1.31, 8.17, 45.06], [1.8, 5.16, 45.04], [-1.85, 6.39, 44.92], [-0.73, 9.97, 43.72], [0.44, 1.41, 43.65], [3.76, 6.47, 43.62], [-0.42, 6.75, 43.45], [0.49, 4.94, 43.38], [0.49, 11.59, 43.38], [1.41, 3.13, 43.32], [0.55, 8.47, 43.11], [1.92, 10.06, 43.15], [-2.99, 6.56, 43.05], [-1.86, 10.14, 41.85], [-0.82, 4.72, 41.73], [-0.33, 1.7, 41.7], [1.72, 5.24, 41.69], [3.23, 6.6, 41.57], [-1.56, 6.6, 41.57], [1.72, 7.96, 41.44], [-0.33, 11.49, 41.44], [-0.81, 8.49, 41.41], [-1.86, 3.06, 41.29], [-2.99, 6.65, 40.09], [0.54, 4.73, 40.03], [1.92, 3.14, 40.0], [1.41, 10.08, 39.83], [0.49, 1.62, 39.76], [0.49, 8.26, 39.76], [-0.43, 6.45, 39.69], [0.44, 11.79, 39.48], [3.77, 6.74, 39.52], [-0.73, 3.23, 39.42], [-1.86, 6.81, 38.22], [1.8, 8.04, 38.1], [1.31, 5.04, 38.08], [-0.73, 8.57, 38.07], [-2.24, 9.92, 37.95], [-2.15, 3.27, 37.95], [-0.74, 11.28, 37.82], [-3.39, 8.17, 37.81], [-2.9, 5.16, 37.79], [2.85, 6.39, 37.67], [-0.73, 3.32, 36.47], [0.44, 8.06, 36.4], [-0.94, 6.47, 36.37], [4.28, 6.75, 36.2], [0.49, 11.59, 36.13], [0.49, 4.94, 36.13], [1.41, 9.77, 36.07], [0.55, 1.82, 35.86], [1.92, 3.41, 35.9], [1.71, 6.56, 35.8], [-1.86, 3.49, 34.64], [-0.81, 11.39, 34.48], [-0.34, 8.35, 34.46], [-2.96, 5.25, 34.48], [-1.47, 6.59, 34.34], [3.12, 6.59, 34.35], [-2.97, 7.96, 34.19], [-0.32, 4.86, 34.15], [-0.81, 1.83, 34.18], [-1.85, 9.73, 34.1], [1.73, 6.63, 32.79], [0.6, 11.42, 32.85], [1.94, 9.75, 32.79], [1.41, 3.42, 32.58], [0.52, 8.27, 32.61], [0.45, 1.62, 32.63], [4.27, 6.46, 32.43], [0.44, 5.18, 32.2], [-0.95, 6.8, 32.19], [-0.67, 9.91, 32.23], [2.93, 6.76, 30.88], [-3.05, 8.22, 30.44], [-3.2, 5.16, 31.1], [-0.71, 1.96, 30.93], [-2.3, 3.4, 30.72], [-2.08, 10.04, 30.87], [-0.66, 4.65, 30.52], [1.27, 8.17, 30.6], [1.86, 5.16, 30.5], [-1.9, 6.44, 30.35]], "relaxed_positions_A": [[-1.86, 9.88, 6.71], [0.52, 2.63, 7.24], [-2.81, 7.29, 7.38], [4.22, 6.75, 7.98], [1.9, 5.0, 8.11], [-1.78, 9.07, 8.92], [-0.39, 11.1, 8.65], [0.44, 1.73, 9.45], [2.79, 6.61, 9.9], [0.54, 5.86, 10.49], [1.96, 3.95, 10.49], [-0.56, 9.98, 11.31], [-2.9, 8.31, 11.38], [2.92, 5.78, 12.15], [-0.41, 7.73, 12.15], [0.41, 4.99, 12.74], [-1.94, 9.97, 13.23], [0.56, 2.53, 13.82], [-2.76, 7.23, 13.82], [-0.56, 6.65, 14.61], [1.79, 4.99, 14.68], [-1.79, 9.11, 15.48], [-0.41, 11.05, 15.48], [0.41, 1.66, 16.06], [-1.94, 6.65, 16.56], [0.56, 5.85, 17.14], [1.94, 3.91, 17.14], [-0.56, 9.97, 17.94], [-2.92, 8.31, 18.0], [2.92, 5.78, 18.8], [-0.41, 7.73, 18.8], [0.41, 4.99, 19.39], [-1.94, 9.97, 19.88], [0.56, 2.53, 20.46], [-2.76, 7.23, 20.46], [-0.56, 6.65, 21.26], [1.79, 4.99, 21.33], [-1.79, 9.11, 22.13], [-0.41, 11.05, 22.13], [0.41, 1.66, 22.71], [-1.94, 6.65, 23.2], [0.56, 5.85, 23.79], [1.94, 3.91, 23.79], [-0.57, 9.99, 24.56], [-2.91, 8.3, 24.66], [2.9, 5.78, 25.47], [-0.43, 7.69, 25.41], [0.43, 4.98, 26.09], [-1.95, 10.0, 26.48], [0.65, 2.45, 27.2], [-2.77, 7.13, 27.23], [-0.51, 6.57, 27.81], [1.84, 4.9, 28.07], [-1.67, 9.03, 28.63], [-0.39, 11.01, 28.58], [0.23, 1.63, 29.47], [-1.86, 3.23, 6.71], [0.52, 9.28, 7.24], [1.89, 7.29, 7.38], [-0.48, 6.75, 7.98], [-2.8, 5.0, 8.11], [2.92, 9.07, 8.92], [-0.39, 4.45, 8.65], [0.44, 8.38, 9.45], [-1.91, 6.61, 9.9], [0.54, 12.5, 10.49], [-2.75, 3.95, 10.49], [-0.56, 3.34, 11.31], [1.8, 8.31, 11.38], [-1.79, 5.78, 12.15], [-0.41, 1.08, 12.15], [0.41, 11.63, 12.74], [-1.94, 3.32, 13.23], [0.56, 9.17, 13.82], [1.94, 7.23, 13.82], [4.14, 6.65, 14.61], [-2.92, 4.99, 14.68], [2.92, 9.11, 15.48], [-0.41, 4.4, 15.48], [0.41, 8.31, 16.06], [2.76, 6.65, 16.56], [-4.14, 5.85, 17.14], [1.94, 10.56, 17.14], [-0.56, 3.32, 17.94], [1.79, 8.31, 18.0], [-1.79, 5.78, 18.8], [-0.41, 1.08, 18.8], [0.41, 11.63, 19.39], [-1.94, 3.32, 19.88], [0.56, 9.17, 20.46], [1.94, 7.23, 20.46], [4.14, 6.65, 21.26], [-2.92, 4.99, 21.33], [2.92, 9.11, 22.13], [-0.41, 4.4, 22.13], [0.41, 8.31, 22.71], [2.76, 6.65, 23.2], [-4.14, 5.85, 23.79], [-2.76, 3.91, 23.79], [-0.52, 3.31, 24.58], [1.79, 8.31, 24.62], [-1.81, 5.76, 25.39], [-0.39, 1.06, 25.54], [0.41, 11.66, 26.04], [-2.03, 3.36, 26.31], [0.54, 9.13, 27.03], [1.93, 7.12, 27.25], [4.2, 6.63, 27.98], [-2.86, 4.86, 27.92], [2.94, 9.1, 28.37], [-0.45, 4.43, 28.81], [0.43, 8.18, 29.17], [-0.66, 3.36, 50.93], [0.47, 8.0, 50.72], [-0.88, 6.53, 50.85], [4.58, 6.75, 50.82], [0.41, 11.59, 50.47], [0.52, 4.92, 50.53], [1.27, 9.82, 50.79], [0.53, 1.88, 50.32], [1.94, 3.42, 50.37], [1.75, 6.6, 50.34], [-1.89, 3.47, 49.31], [-0.83, 11.41, 48.96], [-0.31, 8.38, 48.93], [-2.99, 5.21, 48.99], [-1.49, 6.6, 48.87], [3.13, 6.64, 48.88], [-2.97, 7.96, 48.66], [-0.34, 4.85, 48.71], [-0.82, 1.85, 48.73], [-1.9, 9.72, 48.56], [1.72, 6.66, 47.38], [0.56, 11.39, 47.28], [1.93, 9.8, 47.29], [1.41, 3.45, 47.09], [0.5, 8.28, 47.01], [0.49, 1.63, 47.02], [4.28, 6.47, 46.98], [0.44, 5.16, 46.76], [-0.93, 6.74, 46.8], [-0.72, 9.91, 46.7], [2.85, 6.83, 45.52], [-2.9, 8.05, 45.39], [-3.38, 5.05, 45.37], [-0.73, 1.94, 45.36], [-2.23, 3.29, 45.24], [-2.15, 9.94, 45.24], [-0.73, 4.65, 45.11], [1.32, 8.19, 45.11], [1.81, 5.17, 45.08], [-1.85, 6.4, 44.96], [-0.72, 9.98, 43.76], [0.45, 1.42, 43.7], [3.77, 6.48, 43.66], [-0.42, 6.77, 43.49], [0.5, 4.95, 43.43], [0.5, 11.6, 43.43], [1.41, 3.14, 43.36], [0.55, 8.48, 43.15], [1.93, 10.07, 43.19], [-2.98, 6.57, 43.09], [-1.86, 10.15, 41.89], [-0.81, 4.73, 41.77], [-0.32, 1.72, 41.75], [1.73, 5.26, 41.74], [3.23, 6.62, 41.61], [-1.56, 6.62, 41.61], [1.72, 7.97, 41.49], [-0.32, 11.5, 41.48], [-0.81, 8.5, 41.46], [-1.86, 3.08, 41.34], [-2.98, 6.66, 40.13], [0.55, 4.75, 40.08], [1.92, 3.15, 40.04], [1.42, 10.09, 39.87], [0.5, 1.63, 39.8], [0.5, 8.28, 39.8], [-0.42, 6.46, 39.74], [0.45, 11.81, 39.53], [3.77, 6.75, 39.56], [-0.72, 3.25, 39.47], [-1.85, 6.83, 38.27], [1.8, 8.05, 38.15], [1.32, 5.05, 38.12], [-0.73, 8.58, 38.11], [-2.23, 9.94, 37.99], [-2.15, 3.29, 37.99], [-0.73, 11.3, 37.86], [-3.39, 8.19, 37.86], [-2.9, 5.17, 37.83], [2.85, 6.4, 37.71], [-0.72, 3.33, 36.51], [0.45, 8.07, 36.45], [-0.93, 6.48, 36.41], [4.28, 6.77, 36.24], [0.5, 11.6, 36.18], [0.5, 4.95, 36.18], [1.41, 9.79, 36.11], [0.55, 1.83, 35.9], [1.93, 3.43, 35.94], [1.72, 6.57, 35.84], [-1.85, 3.51, 34.66], [-0.81, 11.39, 34.55], [-0.33, 8.37, 34.52], [-2.95, 5.27, 34.53], [-1.46, 6.61, 34.35], [3.13, 6.61, 34.35], [-2.96, 7.97, 34.25], [-0.31, 4.87, 34.21], [-0.79, 1.85, 34.22], [-1.85, 9.74, 34.11], [1.72, 6.67, 32.88], [0.59, 11.43, 32.87], [1.93, 9.77, 32.85], [1.41, 3.43, 32.63], [0.52, 8.28, 32.63], [0.47, 1.61, 32.63], [4.26, 6.46, 32.48], [0.47, 5.2, 32.23], [-0.95, 6.82, 32.25], [-0.68, 9.92, 32.28], [2.93, 6.8, 30.87], [-3.07, 8.2, 30.52], [-3.17, 5.18, 31.15], [-0.72, 1.98, 30.98], [-2.29, 3.42, 30.77], [-2.09, 10.06, 30.88], [-0.64, 4.66, 30.56], [1.26, 8.19, 30.64], [1.88, 5.19, 30.62], [-1.88, 6.46, 30.36]], "largest_force_eV_per_A": 0.031}, "notes_on_the_results": {"warnings": ["Alone, the slab of RuSi has states deep in its gap, as a face that isn't fully reconstructed does. Its bare levels, the dipole and the work may therefore be far from a real surface's, and so may the line-up where the crystals hardly bond.", "In the slab of Sc₂O₃, the elements' potentials have shifted from the bulk's by amounts that differ by 0.42 eV, and their mean places its edges.", "The joined cell has next to no gap in r²SCAN, so the offsets depend on how the states there are filled."]}, "run_times": ["structure search with the learned potential PET-MAD and D3 (232 atoms): 719 s on 16 vCPUs (AMD EPYC).", "r²SCAN+rVV10 potentials and edges of a bulk crystal in our DFT code, 2 runs (8 to 40 atoms): 6 to 10 s each on 16 vCPUs (AMD EPYC, Intel Xeon).", "HSE06 band edges of a bulk crystal in our DFT code (8 atoms): 9 s on 16 vCPUs (AMD EPYC).", "HSE06 band edges of a bulk crystal in our DFT code (40 atoms): 41 s on 60 vCPUs (AMD EPYC).", "r²SCAN+rVV10 relaxation of a slab in our DFT code, 5 runs (112 to 232 atoms): 133 to 1,476 s each on 16 vCPUs (Intel Xeon).", "r²SCAN+rVV10 single point of a slab in our DFT code, 2 runs (232 atoms): 301 to 425 s each on 60 vCPUs (Intel Xeon).", "r²SCAN+rVV10 single point of a slab in our DFT code, 3 runs (112 to 120 atoms): 115 to 478 s each on 16 vCPUs (Intel Xeon)."]}